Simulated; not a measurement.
{"material": "P-6m2 TaN(10-10) on P6₃/mmc CuAlO₂(10-10)", "family": "metals on semiconductors and insulators", "design": {"substrate": "CuAlO2 P6_3/mmc", "film": "TaN P-6m2", "fit": 1}, "method": "One abrupt interface between two stoichiometric slabs in vacuum, at 0 K, with the film strained to the substrate. Indices are on the axes of each space group's standard setting. Each crystal was relaxed beforehand in r²SCAN+rVV10 in VASP. The learned potential PET-MAD ranked its faces and endings, and with D3 chose the arrangement, and but for magnetic metals and some other magnets set the film's thinning and inner displacements and each slab's far face, which DFT holds as they are. r²SCAN+rVV10 in our DFT code (PAW, 480 eV, dipole correction) relaxed up to 6 Å on each side of the interface, and the same atoms of each slab alone, for up to three pairs of endings. The values are those of the pair with the highest work of separation less the cost of its two cuts, which is the potential's less what the bare slabs gain in DFT. Band edges are those of the unstrained bulk crystals in HSE06, plus any spin–orbit shift from r²SCAN in VASP, lined up by the atoms' potentials in each slab's middle, and followed to the interface along any field there.", "check_against_measurements": {"summary": "The barriers were compared with published measurements on 249 pairs, whatever face was measured and with a pair's two barriers related by its measured gap, and were 0.45 eV off for electrons and 0.53 for holes (root mean square), with the largest misses on wide gaps. Their differences between two substrates under one metal beat predicting none, though for electrons only narrowly without the gaps of over 5 eV, but those between two metals on one substrate didn't: they were 0.44 eV off against 0.38, though 70% of those measured at 0.2 eV or more had the right sign. The works were compared with those of 62 pairs, mostly from liquid drops on ceramics or glass and then raised by 28% (the median by which the solid metals' calculated surface energies exceed their liquids' measured surface tensions), and were 0.76 J/m² too high on average, most of all on nitrides, SiC and diamond, and their differences were worse than predicting none (1.04 against 0.54 J/m²). The dipole is unchecked. Where two metals' barriers were calculated to differ by 0.65 eV or more, the measured difference was typically a third of that, so a ranking of metals is the calculation's, and may not hold in real contacts. The 25 electron barriers that were calculated at 0.6 eV or less, with 1.5 eV or more for holes, were 0.5 eV too low on average. About a fifth of the library was added after this comparison: most of its magnets, ordered alloys and semimetals, every crystal of over 24 atoms, and those with Pr, Nd or a noble gas. Eleven electron barriers with those metals, seven of them Cr's, were then 0.77 eV off, or 0.43 without Cr on BN, which was 2.2 eV too low. Three more were stopped unfinished.", "properties": {"electron barrier": {"bar": "missed, with an error in a change of substrate of 0.63 eV, against a bar of 0.40 and 1.31 for predicting no change", "least_change_taken_as_resolved": "0.65 eV"}, "hole barrier": {"bar": "missed, with an error in a change of substrate of 0.80 eV, against a bar of 0.40 and 1.71 for predicting no change", "least_change_taken_as_resolved": "0.8 eV"}}, "failed": {"a barrier's change between two metals on one substrate": "an error of 0.44 eV, against a bar of 0.40 and 0.38 for predicting no change", "work of separation": "an error in a change of 1.04 J/m², against a bar of 0.45 and 0.54 for predicting no change"}}, "known_limit": "Against measurements of liquid metals on crystals with a gap, this method's works of separation did worse than predicting no change. They are those of ideal, clean faces, and can be many times the measured ones, above all on diamond, SiC and nitrides.", "warnings": ["Nothing tests how far the two crystals would react in time, or whether this interface could be grown. Other faces, endings or oxygen contents can give very different values."], "substrate": {"formula": "CuAlO2", "space_group": "P6_3/mmc", "lattice_lengths_A": [2.834, 2.834, 11.297], "face": "(10-10)", "cells_in_the_ending": 1, "outer_planes_before_relaxing": "CuO₂, Al₂ at 0.8 Å, CuO₂ at 1.6 Å, CuO₂ at 2.5 Å", "on_the_relaxed_bare_face": "each element's outermost atom lies at a depth of 0.0 Å for Cu, 0.0 Å for O and 0.8 Å for Al", "hse06_gap_eV": 3.5, "r2scan_rvv10_gap_without_spin_orbit_coupling_eV": 2.26, "spin_orbit_coupling_included": true, "bare_ionisation_energy_eV": 6.17, "bare_electron_affinity_eV": 2.67}, "film": {"formula": "TaN", "space_group": "P-6m2", "lattice_lengths_A": [2.931, 2.931, 2.881], "face": "(10-10)", "cells_in_the_ending": 1, "outer_planes_before_relaxing": "N, Ta at 0.8 Å, N at 2.5 Å", "on_the_relaxed_bare_face": "each element's outermost atom lies at a depth of 0.0 Å for N and 0.6 Å for Ta", "note": "The lattice lengths are the unstrained crystal's, and the bare levels the strained film's.", "bare_work_function_eV": 5.61}, "fit": "4 cells of TaN(10-10) on 1 of CuAlO₂(10-10), with [1-210] along [1-210], in 32.0 Å² and 104 atoms; the film is strained by −2.0% and −3.3% in the plane and +1.3% along its normal", "values": {"electron_barrier_eV": 2.24, "hole_barrier_eV": 1.26, "work_of_separation_J_per_m2": 1.18, "shortest_distance_across_A": 2.11, "interface_dipole_eV": 0.7}, "standard_errors": {}, "definitions": {"electron_barrier_eV": "The substrate's conduction edge less the Fermi level.", "hole_barrier_eV": "The Fermi level less the substrate's valence edge.", "work_of_separation_J_per_m2": "The energy to part the interface into two relaxed slabs, with the film still strained.", "shortest_distance_across_A": "The shortest distance between an atom of the substrate and one of the film.", "interface_dipole_eV": "How far joining raises the film's levels against the substrate's, from where a common vacuum level puts them."}, "search": ["the learned potential PET-MAD, with D3's dispersion, relaxed 32 placings, and has a work of separation of 1.22 J/m² for this one", "CuAlO₂ ends, before relaxing and in one cell of its face, in CuO₂, Al₂ at 0.8 Å, CuO₂ at 1.6 Å, CuO₂ at 2.5 Å", "TaN ends, before relaxing and in one cell of its face, in N, Ta at 0.8 Å, N at 2.5 Å"], "other_endings": [], "bonding": "shortest distance across 2.11 Å (N–Al, the film's atom first); contacts within 1.17 times their covalent radii and 0.7 Å of both atoms' shortest: N–Al 6.2 per nm² at 2.11 Å, Ta–O 6.2 per nm² at 2.20 Å", "structure": {"cell_A": [[2.834, 0.0, 0.0], [0.0, 11.297, 0.0], [0.0, 0.0, 44.8]], "symbols": "Cu O O Al Al Cu O O Cu O O Al Al Cu O O Cu O O Al Al Cu O O Cu O O Al Al Cu O O Cu O O Al Al Cu O O Cu O O Al Al Cu O O Cu O O Al Al Cu O O Cu O O Al Al Cu O O Ta N Ta N Ta N Ta N Ta N Ta N Ta N Ta N Ta N Ta N Ta N Ta N Ta N Ta N Ta N Ta N Ta N Ta N Ta N Ta N", "substrate_atoms": 64, "positions_from_the_learned_potential_A": [[0.0, 2.82, 6.8], [2.83, 0.96, 6.83], [2.83, 4.68, 6.83], [1.42, 0.2, 7.65], [1.42, 5.44, 7.65], [2.83, 8.47, 8.46], [2.83, 10.34, 8.36], [2.83, 6.6, 8.36], [1.42, 2.82, 9.34], [1.42, 0.97, 9.34], [1.42, 4.68, 9.34], [2.83, 11.27, 10.1], [2.83, 5.67, 10.1], [1.42, 8.47, 10.9], [1.42, 10.32, 10.91], [1.42, 6.62, 10.91], [0.0, 2.82, 11.74], [0.0, 0.96, 11.74], [2.83, 4.69, 11.74], [1.42, 0.0, 12.56], [1.42, 5.65, 12.56], [2.83, 8.47, 13.38], [2.83, 10.33, 13.38], [2.83, 6.61, 13.38], [1.42, 2.82, 14.19], [1.42, 0.96, 14.19], [1.42, 4.69, 14.19], [0.0, 0.0, 15.01], [0.0, 5.65, 15.01], [1.42, 8.47, 15.83], [1.42, 10.33, 15.83], [1.42, 6.61, 15.83], [0.0, 2.82, 16.65], [0.0, 0.96, 16.65], [0.0, 4.69, 16.65], [1.42, 0.0, 17.47], [1.42, 5.65, 17.47], [2.83, 8.47, 18.28], [2.83, 10.33, 18.28], [2.83, 6.61, 18.28], [1.42, 2.82, 19.1], [1.42, 0.96, 19.1], [1.42, 4.69, 19.1], [0.0, 0.0, 19.92], [0.0, 5.65, 19.92], [1.42, 8.47, 20.71], [1.42, 10.34, 20.73], [1.42, 6.61, 20.73], [0.0, 2.82, 21.59], [0.0, 0.98, 21.57], [0.0, 4.67, 21.57], [1.42, 0.03, 22.39], [1.42, 5.62, 22.39], [0.0, 8.47, 22.92], [0.0, 10.37, 23.14], [0.0, 6.58, 23.14], [1.42, 2.83, 24.12], [1.42, 0.97, 24.15], [1.42, 4.68, 24.15], [2.83, 11.22, 24.9], [2.83, 5.73, 24.9], [1.42, 8.48, 24.86], [1.42, 10.18, 25.42], [1.42, 6.77, 25.42], [1.41, 4.24, 38.0], [2.83, 5.65, 37.11], [2.83, 4.24, 35.42], [1.41, 5.65, 34.55], [1.42, 4.24, 32.86], [0.0, 5.65, 31.99], [0.0, 4.25, 30.31], [1.42, 5.67, 29.41], [1.42, 4.19, 27.74], [2.83, 5.5, 26.96], [1.41, 7.06, 38.0], [2.83, 8.47, 37.11], [2.83, 7.06, 35.42], [1.41, 8.47, 34.55], [1.42, 7.06, 32.86], [0.0, 8.48, 31.99], [0.0, 7.07, 30.26], [1.42, 8.48, 29.41], [1.42, 7.04, 27.58], [0.0, 8.48, 27.02], [1.41, 9.89, 38.0], [2.83, 0.0, 37.11], [2.83, 9.89, 35.42], [1.41, 0.0, 34.55], [1.42, 9.89, 32.86], [0.0, 0.0, 31.99], [0.0, 9.88, 30.26], [1.42, 11.29, 29.41], [1.42, 9.92, 27.57], [0.0, 0.15, 26.96], [1.41, 1.42, 38.0], [2.83, 2.83, 37.11], [2.83, 1.41, 35.42], [1.41, 2.83, 34.55], [1.42, 1.42, 32.86], [0.0, 2.83, 31.99], [0.0, 1.41, 30.31], [1.42, 2.83, 29.48], [1.42, 1.46, 27.74], [0.0, 2.83, 27.05]], "relaxed_positions_A": [[0.0, 2.82, 6.8], [2.83, 0.96, 6.83], [2.83, 4.68, 6.83], [1.42, 0.2, 7.65], [1.42, 5.44, 7.65], [2.83, 8.47, 8.46], [2.83, 10.34, 8.36], [2.83, 6.6, 8.36], [1.42, 2.82, 9.34], [1.42, 0.97, 9.34], [1.42, 4.68, 9.34], [2.83, 11.27, 10.1], [2.83, 5.67, 10.1], [1.42, 8.47, 10.9], [1.42, 10.32, 10.91], [1.42, 6.62, 10.91], [0.0, 2.82, 11.74], [0.0, 0.96, 11.74], [2.83, 4.69, 11.74], [1.42, 0.0, 12.56], [1.42, 5.65, 12.56], [2.83, 8.47, 13.38], [2.83, 10.33, 13.38], [2.83, 6.61, 13.38], [1.42, 2.82, 14.19], [1.42, 0.96, 14.19], [1.42, 4.69, 14.19], [0.0, 0.0, 15.01], [0.0, 5.65, 15.01], [1.42, 8.47, 15.83], [1.42, 10.33, 15.83], [1.42, 6.61, 15.83], [0.0, 2.82, 16.65], [0.0, 0.96, 16.65], [0.0, 4.69, 16.65], [1.42, 0.0, 17.47], [1.42, 5.65, 17.47], [2.83, 8.47, 18.28], [2.83, 10.33, 18.28], [2.83, 6.61, 18.28], [1.42, 2.82, 19.1], [1.42, 0.96, 19.1], [1.42, 4.69, 19.1], [0.0, 0.0, 19.92], [0.0, 5.65, 19.92], [1.42, 8.47, 20.71], [1.42, 10.34, 20.73], [1.42, 6.61, 20.73], [0.0, 2.82, 21.57], [0.0, 0.98, 21.56], [0.0, 4.67, 21.56], [1.42, 0.03, 22.39], [1.42, 5.62, 22.39], [0.0, 8.47, 22.96], [0.0, 10.36, 23.13], [0.0, 6.58, 23.13], [1.42, 2.83, 24.06], [1.42, 0.97, 24.14], [1.42, 4.68, 24.14], [2.83, 11.22, 24.89], [2.83, 5.73, 24.89], [1.42, 8.47, 24.96], [1.42, 10.2, 25.42], [1.42, 6.75, 25.42], [1.41, 4.24, 38.02], [2.83, 5.65, 37.13], [2.83, 4.24, 35.44], [1.41, 5.65, 34.58], [1.42, 4.24, 32.88], [0.0, 5.65, 32.02], [0.0, 4.25, 30.32], [1.42, 5.66, 29.42], [1.42, 4.2, 27.75], [2.83, 5.49, 26.99], [1.41, 7.06, 38.02], [2.83, 8.47, 37.13], [2.83, 7.06, 35.44], [1.41, 8.47, 34.58], [1.42, 7.06, 32.88], [0.0, 8.47, 32.02], [0.0, 7.07, 30.28], [1.42, 8.48, 29.42], [1.42, 7.04, 27.6], [0.0, 8.47, 27.07], [1.41, 9.89, 38.02], [2.83, 0.0, 37.13], [2.83, 9.89, 35.44], [1.41, 0.0, 34.58], [1.42, 9.89, 32.88], [0.0, 0.0, 32.02], [0.0, 9.88, 30.28], [1.42, 11.29, 29.42], [1.42, 9.91, 27.6], [0.0, 0.16, 26.99], [1.41, 1.41, 38.02], [2.83, 2.82, 37.13], [2.83, 1.41, 35.44], [1.41, 2.82, 34.58], [1.42, 1.41, 32.88], [0.0, 2.83, 32.02], [0.0, 1.41, 30.32], [1.42, 2.83, 29.48], [1.42, 1.45, 27.75], [0.0, 2.83, 27.08]], "largest_force_eV_per_A": 0.04}, "run_times": ["structure search with the learned potential PET-MAD and D3 (104 atoms): 188 s on 16 vCPUs (AMD EPYC).", "r²SCAN+rVV10 potentials and edges of a bulk crystal in our DFT code (8 atoms): 6 s on 16 vCPUs (Intel Xeon).", "HSE06 band edges of a bulk crystal in our DFT code (8 atoms): 10 s on 16 vCPUs (Intel Xeon).", "r²SCAN+rVV10 relaxation of a slab in our DFT code, 3 runs (40 to 104 atoms): 50 to 252 s each on 16 vCPUs (Intel Xeon).", "r²SCAN+rVV10 single point of a slab in our DFT code, 3 runs (40 to 104 atoms): 32 to 261 s each on 16 vCPUs (Intel Xeon)."]}